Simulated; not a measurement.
{"material": "P4₂/mnm GeO₂(100) on I4/mmm Rb₂HgO₂(001)", "family": "junctions of semiconductors and insulators", "design": {"substrate": "Rb2HgO2", "film": "GeO2", "fit": 1}, "method": "One abrupt interface between two stoichiometric slabs in vacuum, at 0 K, with the film strained to the substrate. Indices are on the axes of each space group's standard setting. Each crystal was relaxed beforehand in r²SCAN+rVV10 in VASP. The learned potential PET-MAD ranked its faces and endings, and with D3 chose the arrangement, and but for magnetic metals and some other magnets set the film's thinning and inner displacements and each slab's far face, which DFT holds as they are. r²SCAN+rVV10 in our DFT code (PAW, 480 eV, dipole correction) relaxed up to 6 Å on each side of the interface, and the same atoms of each slab alone, for up to three pairs of endings. The values are those of the pair with the highest work of separation less the cost of its two cuts, which is the potential's less what the bare slabs gain in DFT. Band edges are those of the unstrained bulk crystals in HSE06, plus any spin–orbit shift from r²SCAN in VASP, lined up by the atoms' potentials in each slab's middle, and followed to the interface along any field there.", "check_against_measurements": {"summary": "The valence offsets were compared with published measurements on 103 pairs, whatever face was measured, and the conduction offsets on 40, many of them derived from measured gaps. They were 0.91 and 0.93 eV off (root mean square). Half of the valence offsets were within 0.38 eV, but 19 missed by over 1 eV, and the worst by 3.9 eV. Sorted afterwards, those with a face that is said to be made neutral by a partly filled plane, or with a warning of a field, did no better than predicting no change, and those with a gap of over 6 eV were about 1.2 eV off. The work and the dipole are unchecked. About a fifth of the library was added after this comparison: most of its magnets, ordered alloys and semimetals, every crystal of over 24 atoms, and those with Pr, Nd or a noble gas.", "properties": {"valence offset": {"bar": "missed, with a mean error in a change of 0.92 eV, against a bar of 0.35 and 1.76 for predicting no change", "least_change_taken_as_resolved": "0.95 eV"}, "conduction offset": {"bar": "missed, with a mean error in a change of 0.70 eV, against a bar of 0.35 and 1.42 for predicting no change", "least_change_taken_as_resolved": "0.95 eV"}}}, "known_limit": "Our DFT code often warns that a k-mesh, which is shifted off Γ, lacks the crystal's symmetry. For 107 bulk crystals with that warning, the HSE06 gaps were within 0.1 eV of VASP's. Its effect on the slabs is untested.", "warnings": ["Nothing tests how far the two crystals would react in time, or whether this interface could be grown. Other faces, endings or oxygen contents can give very different values."], "caution": "Some of these results are doubtful; see the notes after them.", "substrate": {"formula": "Rb2HgO2", "space_group": "I4/mmm", "lattice_lengths_A": [4.087, 4.087, 14.263], "face": "(001)", "cells_in_the_ending": 1, "outer_planes_before_relaxing": "Rb, O at 0.4 Å, Hg at 2.4 Å", "on_the_relaxed_bare_face": "each element's outermost atom lies at a depth of 0.0 Å for Rb, 0.4 Å for O and 2.4 Å for Hg", "hse06_gap_eV": 3.39, "r2scan_rvv10_gap_without_spin_orbit_coupling_eV": 2.46, "spin_orbit_coupling_included": true, "bare_ionisation_energy_eV": 3.67, "bare_electron_affinity_eV": 0.28}, "film": {"formula": "GeO2", "space_group": "P4_2/mnm", "lattice_lengths_A": [4.4, 4.4, 2.875], "face": "(100)", "cells_in_the_ending": 1, "outer_planes_before_relaxing": "O, Ge at 0.9 Å, O at 1.7 Å, O at 2.2 Å", "on_the_relaxed_bare_face": "each element's outermost atom lies at a depth of 0.0 Å for O and 1.0 Å for Ge", "note": "The lattice lengths are the unstrained crystal's, and the bare levels the strained film's.", "hse06_gap_eV": 3.75, "r2scan_rvv10_gap_without_spin_orbit_coupling_eV": 2.51, "spin_orbit_coupling_included": true, "bare_ionisation_energy_eV": 9.52, "bare_electron_affinity_eV": 5.77}, "fit": "4 cells of GeO₂(100) on 3 of Rb₂HgO₂(001), with [001] along [1-10], in 50.1 Å² and 141 atoms; the film is strained by +0.5% and −1.5% in the plane and +0.5% along its normal", "values": {"valence_offset_eV": -3.21, "conduction_offset_eV": -2.86, "work_of_separation_J_per_m2": 0.37, "shortest_distance_across_A": 3.07, "interface_dipole_eV": 2.63, "alignment": "staggered (type II), with the lower conduction edge in GeO₂ and the higher valence edge in Rb₂HgO₂"}, "standard_errors": {"valence_offset_eV": 0.2, "conduction_offset_eV": 0.2, "interface_dipole_eV": 0.2}, "definitions": {"valence_offset_eV": "The film's valence edge less the substrate's.", "conduction_offset_eV": "The film's conduction edge less the substrate's.", "work_of_separation_J_per_m2": "The energy to part the interface into two relaxed slabs, with the film still strained.", "shortest_distance_across_A": "The shortest distance between an atom of the substrate and one of the film.", "interface_dipole_eV": "How far joining raises the film's levels against the substrate's, from where a common vacuum level puts them.", "standard_errors": "Rough allowances for tied endings, a field in a slab, charge in r²SCAN's bands or a semimetal's gap on the k-mesh. They aren't statistical, and leave out the method's own error."}, "search": ["the learned potential PET-MAD, with D3's dispersion, relaxed 32 placings, and has a work of separation of 0.57 J/m² for this one", "Rb₂HgO₂ ends, before relaxing and in one cell of its face, in Rb, O at 0.4 Å, Hg at 2.4 Å", "GeO₂ ends, before relaxing and in one cell of its face, in O, Ge at 0.9 Å, O at 1.7 Å, O at 2.2 Å"], "other_endings": [], "bonding": "shortest distance across 3.07 Å (O–Rb, the film's atom first); contacts within 1.17 times their covalent radii and 0.7 Å of both atoms' shortest: O–Rb 8.0 per nm² at 3.07–3.17 Å, Ge–Rb 4.0 per nm² at 3.72–3.96 Å", "structure": {"cell_A": [[4.087, 4.087, 0.0], [-8.174, 4.087, 0.0], [0.0, 0.0, 53.76]], "symbols": "Rb O Hg O Rb Rb O Hg O Rb Rb O Hg O Rb Rb O Hg O Rb Rb O Hg O Rb Rb O Hg O Rb Rb O Hg O Rb Rb O Hg O Rb Rb O Hg O Rb O Ge O O Ge O O Ge O O Ge O O Ge O O Ge O O Ge O O Ge O O Ge O O Ge O O Ge O O Ge O O Ge O O Ge O O Ge O O Ge O O Ge O O Ge O O Ge O O Ge O O Ge O O Ge O O Ge O O Ge O O Ge O O Ge O O Ge O O Ge O O Ge O O Ge O O Ge O O Ge O", "substrate_atoms": 45, "positions_from_the_learned_potential_A": [[-2.04, 6.14, 7.18], [-4.08, 4.1, 7.68], [-4.08, 4.09, 9.65], [-4.09, 4.09, 11.62], [-2.04, 6.13, 12.02], [-4.09, 4.09, 14.38], [-2.04, 6.13, 14.78], [-2.04, 6.13, 16.76], [-2.04, 6.13, 18.75], [-4.09, 4.09, 19.15], [-2.04, 6.13, 21.51], [-4.08, 4.09, 21.84], [-4.08, 4.07, 23.82], [-4.07, 4.06, 25.75], [-2.03, 6.11, 26.5], [2.05, 2.05, 7.18], [0.01, 0.01, 7.68], [0.0, 0.01, 9.65], [4.09, 4.09, 11.62], [2.04, 2.04, 12.02], [0.0, 0.0, 14.38], [-6.13, 6.13, 14.78], [2.04, 2.04, 16.76], [-6.13, 6.13, 18.75], [0.0, 0.0, 19.15], [2.04, 2.04, 21.51], [0.0, 0.01, 21.84], [4.08, 4.09, 23.82], [-4.09, 8.16, 25.76], [2.02, 2.06, 26.44], [-2.04, 2.05, 7.18], [0.01, 4.1, 7.68], [0.0, 4.09, 9.65], [-0.0, 4.09, 11.62], [-2.04, 2.04, 12.02], [0.0, 4.09, 14.38], [-2.04, 2.04, 14.78], [-2.04, 2.04, 16.76], [-2.04, 2.04, 18.75], [0.0, 4.09, 19.15], [-2.04, 2.04, 21.51], [0.0, 4.09, 21.87], [-0.01, 4.09, 23.85], [-0.0, 4.07, 25.79], [-2.01, 2.0, 26.6], [-0.05, 4.17, 46.58], [-0.7, 2.78, 45.62], [1.09, 3.04, 44.84], [-1.52, 3.61, 44.21], [-1.15, 5.28, 43.4], [0.29, 1.8, 42.56], [-0.22, 4.35, 42.04], [-0.64, 2.73, 41.19], [0.98, 3.16, 40.32], [-1.58, 3.67, 39.85], [-1.15, 5.28, 38.98], [0.3, 1.78, 38.12], [-0.21, 4.34, 37.64], [-0.64, 2.73, 36.77], [0.98, 3.16, 35.9], [-1.58, 3.67, 35.43], [-1.15, 5.28, 34.56], [0.3, 1.79, 33.69], [-0.22, 4.36, 33.17], [-0.63, 2.72, 32.37], [1.03, 3.1, 31.52], [-1.46, 3.55, 30.9], [-1.18, 5.31, 30.16], [0.49, 1.61, 29.13], [-5.15, 5.2, 46.58], [-5.8, 3.8, 45.62], [-4.02, 4.07, 44.84], [-6.63, 4.63, 44.21], [1.92, 2.21, 43.4], [-4.82, 2.82, 42.56], [-5.33, 5.37, 42.04], [-5.75, 3.75, 41.19], [-4.13, 4.18, 40.32], [-6.69, 4.69, 39.85], [1.92, 2.22, 38.98], [-4.81, 2.81, 38.12], [-5.32, 5.36, 37.64], [-5.75, 3.75, 36.77], [-4.13, 4.18, 35.9], [-6.69, 4.69, 35.43], [1.92, 2.22, 34.56], [-4.81, 2.81, 33.68], [-5.33, 5.38, 33.16], [-5.74, 3.74, 32.36], [-4.08, 4.13, 31.5], [-6.57, 4.57, 30.89], [1.87, 2.26, 30.16], [-4.61, 2.6, 29.12], [-2.09, 2.13, 46.58], [1.35, 4.82, 45.62], [-0.96, 1.0, 44.84], [0.52, 5.65, 44.21], [-3.19, 3.24, 43.4], [2.33, 3.84, 42.56], [-2.26, 2.31, 42.04], [1.41, 4.77, 41.19], [-1.07, 1.12, 40.32], [0.46, 5.71, 39.85], [-3.19, 3.24, 38.98], [2.35, 3.83, 38.12], [-2.25, 2.29, 37.64], [1.41, 4.77, 36.77], [-1.07, 1.12, 35.9], [0.46, 5.71, 35.43], [-3.19, 3.24, 34.56], [2.34, 3.83, 33.69], [-2.27, 2.31, 33.17], [1.41, 4.76, 32.37], [-1.01, 1.06, 31.51], [0.59, 5.59, 30.9], [-3.24, 3.28, 30.14], [2.52, 3.64, 29.13], [-3.11, 7.24, 46.58], [-3.76, 5.85, 45.62], [-1.98, 6.11, 44.84], [-4.59, 6.67, 44.21], [-0.13, 0.17, 43.4], [-2.77, 4.86, 42.56], [-3.29, 7.42, 42.04], [-3.7, 5.79, 41.19], [-2.09, 6.23, 40.32], [-4.64, 6.74, 39.85], [-0.13, 0.17, 38.98], [-2.76, 4.85, 38.12], [-3.27, 7.4, 37.64], [-3.7, 5.79, 36.77], [-2.09, 6.23, 35.9], [-4.64, 6.74, 35.43], [-0.13, 0.17, 34.56], [-2.77, 4.86, 33.69], [-3.29, 7.42, 33.16], [-3.7, 5.79, 32.36], [-2.04, 6.17, 31.5], [-4.52, 6.62, 30.88], [-0.18, 0.22, 30.14], [-2.55, 4.65, 29.12]], "relaxed_positions_A": [[-2.04, 6.14, 7.18], [-4.08, 4.1, 7.68], [-4.08, 4.09, 9.65], [-4.09, 4.09, 11.62], [-2.04, 6.13, 12.02], [-4.09, 4.09, 14.38], [-2.04, 6.13, 14.78], [-2.04, 6.13, 16.76], [-2.04, 6.13, 18.75], [-4.09, 4.09, 19.15], [-2.04, 6.13, 21.51], [-4.09, 4.09, 21.9], [-4.08, 4.08, 23.87], [-4.07, 4.07, 25.81], [-2.03, 6.12, 26.46], [2.05, 2.05, 7.18], [0.01, 0.01, 7.68], [0.0, 0.01, 9.65], [4.09, 4.09, 11.62], [2.04, 2.04, 12.02], [0.0, 0.0, 14.38], [-6.13, 6.13, 14.78], [2.04, 2.04, 16.76], [-6.13, 6.13, 18.75], [0.0, 0.0, 19.15], [2.04, 2.04, 21.51], [0.0, -0.0, 21.9], [4.09, 4.09, 23.87], [-4.09, 8.17, 25.82], [2.03, 2.06, 26.41], [-2.04, 2.05, 7.18], [0.01, 4.1, 7.68], [0.0, 4.09, 9.65], [0.0, 4.09, 11.62], [-2.04, 2.04, 12.02], [0.0, 4.09, 14.38], [-2.04, 2.04, 14.78], [-2.04, 2.04, 16.76], [-2.04, 2.04, 18.75], [0.0, 4.09, 19.15], [-2.04, 2.04, 21.51], [-0.0, 4.09, 21.92], [-0.0, 4.09, 23.89], [0.0, 4.08, 25.85], [-2.01, 2.01, 26.56], [-0.04, 4.17, 46.55], [-0.69, 2.77, 45.58], [1.09, 3.04, 44.81], [-1.52, 3.6, 44.18], [-1.14, 5.27, 43.37], [0.29, 1.79, 42.53], [-0.22, 4.34, 42.01], [-0.63, 2.72, 41.16], [0.98, 3.15, 40.29], [-1.58, 3.66, 39.82], [-1.15, 5.27, 38.95], [0.31, 1.78, 38.09], [-0.21, 4.33, 37.61], [-0.63, 2.72, 36.74], [0.98, 3.15, 35.87], [-1.58, 3.66, 35.4], [-1.15, 5.27, 34.53], [0.29, 1.79, 33.68], [-0.22, 4.35, 33.16], [-0.63, 2.72, 32.32], [1.04, 3.1, 31.5], [-1.46, 3.55, 30.88], [-1.18, 5.31, 30.12], [0.48, 1.62, 29.11], [-5.15, 5.19, 46.55], [-5.8, 3.8, 45.58], [-4.02, 4.06, 44.81], [-6.63, 4.62, 44.18], [1.92, 2.21, 43.37], [-4.81, 2.81, 42.53], [-5.33, 5.37, 42.01], [-5.74, 3.74, 41.16], [-4.13, 4.18, 40.29], [-6.68, 4.69, 39.82], [1.92, 2.21, 38.95], [-4.8, 2.8, 38.09], [-5.31, 5.35, 37.61], [-5.74, 3.74, 36.74], [-4.13, 4.18, 35.87], [-6.68, 4.69, 35.4], [1.92, 2.21, 34.53], [-4.81, 2.81, 33.68], [-5.33, 5.37, 33.15], [-5.74, 3.74, 32.32], [-4.08, 4.12, 31.49], [-6.57, 4.57, 30.86], [1.87, 2.26, 30.12], [-4.63, 2.61, 29.11], [-2.09, 2.12, 46.55], [1.35, 4.82, 45.58], [-0.95, 0.99, 44.81], [0.53, 5.64, 44.18], [-3.19, 3.23, 43.37], [2.34, 3.84, 42.53], [-2.26, 2.3, 42.01], [1.41, 4.76, 41.16], [-1.06, 1.11, 40.29], [0.47, 5.71, 39.82], [-3.19, 3.23, 38.95], [2.35, 3.82, 38.09], [-2.25, 2.29, 37.61], [1.41, 4.76, 36.74], [-1.06, 1.11, 35.87], [0.47, 5.71, 35.4], [-3.19, 3.23, 34.53], [2.34, 3.84, 33.68], [-2.26, 2.31, 33.16], [1.41, 4.76, 32.32], [-1.01, 1.05, 31.49], [0.58, 5.59, 30.87], [-3.24, 3.29, 30.1], [2.51, 3.65, 29.11], [-3.11, 7.23, 46.55], [-3.76, 5.84, 45.58], [-1.97, 6.1, 44.81], [-4.58, 6.67, 44.18], [-0.12, 0.16, 43.37], [-2.77, 4.86, 42.53], [-3.28, 7.41, 42.01], [-3.7, 5.78, 41.16], [-2.09, 6.22, 40.29], [-4.64, 6.73, 39.82], [-0.12, 0.16, 38.95], [-2.76, 4.84, 38.09], [-3.27, 7.4, 37.61], [-3.7, 5.78, 36.74], [-2.09, 6.22, 35.87], [-4.64, 6.73, 35.4], [-0.12, 0.16, 34.53], [-2.77, 4.86, 33.68], [-3.28, 7.41, 33.15], [-3.7, 5.78, 32.32], [-2.03, 6.16, 31.49], [-4.53, 6.62, 30.86], [-0.18, 0.22, 30.1], [-2.57, 4.67, 29.11]], "largest_force_eV_per_A": 0.032}, "notes_on_the_results": {"warnings": ["The slab of GeO₂ carries a field, by which its levels are put 0.17 eV lower at the interface than in its middle. The values are less sure for that.", "In r²SCAN's narrower gaps the two crystals' bands overlap, so charge that passes between them may make the offsets too small."]}, "run_times": ["structure search with the learned potential PET-MAD and D3 (141 atoms): 432 s on 16 vCPUs (AMD EPYC).", "r²SCAN+rVV10 potentials and edges of a bulk crystal in our DFT code, 2 runs (5 to 6 atoms): 4 to 5 s each on 16 vCPUs (AMD EPYC).", "HSE06 band edges of a bulk crystal in our DFT code, 2 runs (5 to 6 atoms): 5 to 8 s each on 16 vCPUs (AMD EPYC).", "r²SCAN+rVV10 relaxation of a slab in our DFT code, 3 runs (45 to 141 atoms): 90 to 370 s each on 16 vCPUs (Intel Xeon).", "r²SCAN+rVV10 single point of a slab in our DFT code, 3 runs (45 to 141 atoms): 25 to 232 s each on 16 vCPUs (AMD EPYC, Intel Xeon)."]}